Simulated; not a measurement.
{"material": "amorphous Si₆₃Al₃₂Ti₅ oxynitride with 9% N", "family": "silicate, aluminate and oxynitride glasses", "design": {"Al": 32, "Mg": 0, "Sr": 0, "La": 0, "Y": 0, "Sc": 0, "Ta": 0, "Ti": 5, "nitrogen": 9}, "nominal_atomic_percent": {"Si": 22.82, "Al": 11.59, "Ti": 1.81, "O": 58.04, "N": 5.74}, "method": "One small cell of this glass, which a learned potential quenched from the melt. r²SCAN in the DFT code relaxed the atoms without spin, in a cell whose volume the potential had set, and HSE06 was run on the result. A gap lies between a cell's highest filled and lowest empty levels at Γ, so tail and defect states count. The formation energy is from the elements' crystals and O₂ and N₂ molecules, with no correction. The quench is many orders of magnitude faster than any real melt's, and the glass has no hydrogen or pores, so a deposited film may be denser or lighter. This composition may crystallise, unmix or lose nitrogen when it is really melted.", "check_against_measurements": "None of these values has been checked against measurements.", "atoms_in_the_cell": {"Al": 9, "N": 5, "O": 46, "Si": 18, "Ti": 2}, "shows_crystalline_order": false, "formation_energy_ev_per_atom": -2.742, "r2scan_gap_ev": 2.158, "hse06_gap_ev": 3.367, "relaxation": {"converged": true, "steps": 9, "energy_change_ev": -0.125, "largest_force_left_ev_per_angstrom": 0.041}, "structure_from_the_learned_potential": {"cubic_cell_side_angstrom": 10.338, "positions_angstrom": {"Al": [[8.031, 1.621, 7.896], [0.971, 0.293, 4.83], [3.487, 9.334, 1.053], [4.723, 6.849, 2.704], [2.927, 9.738, 6.326], [7.717, 6.653, 8.722], [0.311, 0.136, 7.948], [7.062, 8.927, 3.811], [4.013, 9.992, 3.493]], "N": [[8.98, 0.217, 7.308], [3.276, 6.45, 9.11], [10.258, 9.765, 3.624], [8.701, 7.597, 7.509], [0.966, 4.214, 8.907]], "O": [[4.244, 0.419, 6.771], [2.464, 2.553, 0.345], [1.8, 9.302, 0.883], [2.892, 3.758, 5.043], [5.507, 4.142, 5.684], [2.213, 2.779, 2.82], [6.666, 1.813, 6.472], [8.301, 5.609, 4.382], [8.74, 5.396, 9.267], [7.549, 9.169, 5.494], [7.629, 10.126, 2.702], [7.799, 1.438, 9.652], [3.967, 8.508, 2.564], [0.323, 7.143, 0.218], [4.468, 8.691, 10.149], [6.108, 6.767, 9.229], [4.707, 3.116, 1.78], [1.177, 6.692, 7.68], [0.458, 9.106, 8.977], [7.363, 2.944, 1.36], [6.394, 7.356, 3.116], [9.418, 1.337, 1.676], [0.161, 7.664, 5.424], [0.309, 4.304, 4.191], [8.562, 7.788, 3.487], [9.765, 3.082, 10.337], [3.529, 5.63, 6.586], [9.501, 9.193, 1.057], [3.712, 0.674, 1.959], [3.292, 8.17, 6.85], [8.866, 5.903, 1.815], [6.595, 9.469, 7.687], [1.197, 5.151, 1.15], [4.569, 6.349, 1.06], [0.896, 1.975, 4.931], [8.81, 3.164, 7.853], [6.276, 2.591, 3.792], [0.641, 7.118, 2.901], [0.967, 1.45, 8.855], [2.688, 10.082, 4.573], [1.265, 10.161, 6.536], [5.492, 9.859, 4.393], [4.167, 5.85, 4.012], [8.259, 3.346, 5.314], [6.562, 5.01, 2.611], [9.748, 5.305, 6.48]], "Si": [[8.115, 9.154, 7.044], [3.296, 2.307, 1.743], [2.866, 6.781, 7.473], [0.105, 6.247, 1.645], [4.059, 4.87, 5.267], [6.664, 3.041, 5.313], [4.679, 7.076, 9.96], [10.097, 6.88, 6.795], [1.153, 2.721, 9.748], [9.294, 4.575, 5.085], [7.712, 6.229, 3.003], [0.459, 8.821, 0.183], [9.189, 10.198, 2.331], [1.577, 3.233, 4.257], [10.111, 8.093, 3.898], [6.21, 3.446, 2.38], [9.559, 4.093, 8.882], [8.487, 2.107, 0.59]], "Ti": [[1.615, 5.782, 9.743], [5.878, 0.033, 6.257]]}}, "structure_relaxed_by_dft": {"cubic_cell_side_angstrom": 10.338, "positions_angstrom": {"Al": [[8.04, 1.567, 7.893], [0.987, 0.304, 4.855], [3.488, 9.344, 1.014], [4.724, 6.847, 2.693], [2.951, 9.694, 6.316], [7.693, 6.647, 8.7], [0.32, 0.138, 7.952], [7.062, 8.927, 3.806], [4.012, 9.973, 3.472]], "N": [[9.03, 0.219, 7.229], [3.23, 6.446, 9.133], [10.254, 9.782, 3.659], [8.681, 7.608, 7.514], [0.945, 4.198, 8.893]], "O": [[4.271, 0.368, 6.754], [2.466, 2.572, 0.352], [1.8, 9.364, 0.862], [2.928, 3.765, 4.981], [5.534, 4.166, 5.667], [2.166, 2.702, 2.834], [6.672, 1.818, 6.45], [8.313, 5.628, 4.376], [8.743, 5.41, 9.251], [7.481, 9.125, 5.514], [7.636, 10.143, 2.713], [7.884, 1.345, 9.649], [3.966, 8.505, 2.524], [0.364, 7.176, 0.249], [4.448, 8.662, 10.114], [6.074, 6.759, 9.175], [4.677, 3.146, 1.837], [1.155, 6.708, 7.683], [0.415, 9.109, 8.978], [7.302, 2.883, 1.315], [6.404, 7.351, 3.086], [9.428, 1.351, 1.7], [0.137, 7.686, 5.444], [0.319, 4.294, 4.197], [8.571, 7.806, 3.478], [9.741, 3.09, 0.006], [3.513, 5.574, 6.617], [9.505, 9.217, 1.077], [3.716, 0.675, 1.947], [3.302, 8.121, 6.843], [8.873, 5.941, 1.802], [6.643, 9.606, 7.711], [1.2, 5.184, 1.154], [4.6, 6.321, 1.054], [0.919, 1.991, 5.009], [8.756, 3.151, 7.886], [6.298, 2.584, 3.789], [0.651, 7.135, 2.93], [0.932, 1.437, 8.918], [2.698, 10.076, 4.569], [1.309, 10.153, 6.56], [5.491, 9.854, 4.368], [4.188, 5.9, 4.044], [8.274, 3.354, 5.309], [6.592, 4.985, 2.602], [9.75, 5.306, 6.465]], "Si": [[8.118, 9.177, 7.032], [3.284, 2.308, 1.754], [2.851, 6.749, 7.48], [0.111, 6.284, 1.67], [4.074, 4.879, 5.268], [6.677, 3.052, 5.303], [4.665, 7.056, 9.963], [10.074, 6.875, 6.797], [1.136, 2.727, 9.775], [9.298, 4.582, 5.069], [7.714, 6.237, 2.995], [0.459, 8.858, 0.184], [9.194, 10.212, 2.353], [1.583, 3.22, 4.27], [10.106, 8.111, 3.911], [6.217, 3.429, 2.375], [9.534, 4.074, 8.894], [8.484, 2.068, 0.594]], "Ti": [[1.566, 5.786, 9.74], [5.895, 0.047, 6.223]]}}, "run_times": ["a learned potential's quench at 7 K/ps in LAMMPS, 4 melts to a run, 4 runs (398 to 403 atoms): 2,963 to 4,656 s each on 4 vCPUs (AMD EPYC, Intel Xeon).", "a learned potential's quench of 6 small cells in LAMMPS (80 atoms): 249 s on 4 vCPUs (AMD EPYC).", "r²SCAN relaxation, 6 runs (80 atoms): 25 to 101 s each on 16 vCPUs (AMD EPYC, Intel Xeon).", "r²SCAN single point, 6 runs (80 atoms): 6 to 15 s each on 16 vCPUs (AMD EPYC, Intel Xeon).", "HSE06 single point, 6 runs (80 atoms): 14 to 52 s each on 16 vCPUs (AMD EPYC, Intel Xeon)."]}